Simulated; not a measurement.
{"material": "Pnnm NiSb₂(110) on I4mm BaSrTi₂O₆(110) [perovskite (100)]", "family": "metals on semiconductors and insulators", "design": {"substrate": "BaSrTi2O6", "film": "NiSb2", "fit": 1}, "method": "One abrupt interface between two stoichiometric slabs in vacuum, at 0 K, with the film strained to the substrate. Indices are on the axes of each space group's standard setting. Each crystal was relaxed beforehand in r²SCAN+rVV10 in VASP. The learned potential PET-MAD ranked its faces and endings, and with D3 chose the arrangement, and but for magnetic metals and some other magnets set the film's thinning and inner displacements and each slab's far face, which DFT holds as they are. r²SCAN+rVV10 in our DFT code (PAW, 480 eV, dipole correction) relaxed up to 6 Å on each side of the interface, and the same atoms of each slab alone, for up to three pairs of endings. The values are those of the pair with the highest work of separation less the cost of its two cuts, which is the potential's less what the bare slabs gain in DFT. Band edges are those of the unstrained bulk crystals in HSE06, plus any spin–orbit shift from r²SCAN in VASP, lined up by the atoms' potentials in each slab's middle, and followed to the interface along any field there.", "check_against_measurements": {"summary": "The barriers were compared with published measurements on 249 pairs, whatever face was measured and with a pair's two barriers related by its measured gap, and were 0.45 eV off for electrons and 0.53 for holes (root mean square), with the largest misses on wide gaps. Their differences between two substrates under one metal beat predicting none, though for electrons only narrowly without the gaps of over 5 eV, but those between two metals on one substrate didn't: they were 0.44 eV off against 0.38, though 70% of those measured at 0.2 eV or more had the right sign. The works were compared with those of 62 pairs, mostly from liquid drops on ceramics or glass and then raised by 28% (the median by which the solid metals' calculated surface energies exceed their liquids' measured surface tensions), and were 0.76 J/m² too high on average, most of all on nitrides, SiC and diamond, and their differences were worse than predicting none (1.04 against 0.54 J/m²). The dipole is unchecked. Where two metals' barriers were calculated to differ by 0.65 eV or more, the measured difference was typically a third of that, so a ranking of metals is the calculation's, and may not hold in real contacts. The 25 electron barriers that were calculated at 0.6 eV or less, with 1.5 eV or more for holes, were 0.5 eV too low on average. About a fifth of the library was added after this comparison: most of its magnets, ordered alloys and semimetals, every crystal of over 24 atoms, and those with Pr, Nd or a noble gas. Eleven electron barriers with those metals, seven of them Cr's, were then 0.77 eV off, or 0.43 without Cr on BN, which was 2.2 eV too low. Three more were stopped unfinished.", "properties": {"electron barrier": {"bar": "missed, with an error in a change of substrate of 0.63 eV, against a bar of 0.40 and 1.31 for predicting no change", "least_change_taken_as_resolved": "0.65 eV"}, "hole barrier": {"bar": "missed, with an error in a change of substrate of 0.80 eV, against a bar of 0.40 and 1.71 for predicting no change", "least_change_taken_as_resolved": "0.8 eV"}}, "failed": {"a barrier's change between two metals on one substrate": "an error of 0.44 eV, against a bar of 0.40 and 0.38 for predicting no change", "work of separation": "an error in a change of 1.04 J/m², against a bar of 0.45 and 0.54 for predicting no change"}}, "known_limit": "Against measurements of liquid metals on crystals with a gap, this method's works of separation did worse than predicting no change. They are those of ideal, clean faces, and can be many times the measured ones, above all on diamond, SiC and nitrides. Our DFT code often warns that a k-mesh, which is shifted off Γ, lacks the crystal's symmetry. For 107 bulk crystals with that warning, the HSE06 gaps were within 0.1 eV of VASP's. Its effect on the slabs is untested.", "warnings": ["BaSrTi₂O₆ is a small ordered cell, which stands for a crystal whose mixed atoms are usually disordered. Its gap and band edges may differ from a random one's by a few tenths of an eV.", "Nothing tests how far the two crystals would react in time, or whether this interface could be grown. Other faces, endings or oxygen contents can give very different values."], "caution": "Some of these results are doubtful; see the notes after them.", "substrate": {"formula": "BaSrTi2O6", "space_group": "I4mm", "lattice_lengths_A": [5.577, 5.577, 7.928], "face": "(110)", "cells_in_the_ending": 1, "outer_planes_before_relaxing": "Ti₂O₄, BaSrO₂ at 2.0 Å", "on_the_relaxed_bare_face": "each element's outermost atom lies at a depth of 0.0 Å for O, 0.1 Å for Ti, 1.8 Å for Sr and 1.9 Å for Ba", "hse06_gap_eV": 3.31, "r2scan_rvv10_gap_without_spin_orbit_coupling_eV": 2.23, "spin_orbit_coupling_included": true, "bare_ionisation_energy_eV": 7.3, "bare_electron_affinity_eV": 3.99}, "film": {"formula": "NiSb2", "space_group": "Pnnm", "lattice_lengths_A": [5.172, 6.294, 3.848], "face": "(110)", "cells_in_the_ending": 1, "outer_planes_before_relaxing": "Sb, Ni₂ at 0.6 Å, Sb at 1.1 Å, Sb at 2.2 Å", "on_the_relaxed_bare_face": "each element's outermost atom lies at a depth of 0.0 Å for Sb and 0.6 Å for Ni", "note": "The lattice lengths are the unstrained crystal's, and the bare levels the strained film's.", "bare_work_function_eV": 4.76}, "fit": "2 cells of NiSb₂(110) on 2 of BaSrTi₂O₆(110), with [001] along [1-10], in 62.5 Å² and 136 atoms; the film is strained by +2.5% and −2.7% in the plane and +0.0% along its normal", "values": {"electron_barrier_eV": 0.25, "hole_barrier_eV": 3.05, "work_of_separation_J_per_m2": 1.02, "shortest_distance_across_A": 1.97, "interface_dipole_eV": 0.52}, "standard_errors": {"electron_barrier_eV": 0.2, "hole_barrier_eV": 0.2, "interface_dipole_eV": 0.2}, "definitions": {"electron_barrier_eV": "The substrate's conduction edge less the Fermi level.", "hole_barrier_eV": "The Fermi level less the substrate's valence edge.", "work_of_separation_J_per_m2": "The energy to part the interface into two relaxed slabs, with the film still strained.", "shortest_distance_across_A": "The shortest distance between an atom of the substrate and one of the film.", "interface_dipole_eV": "How far joining raises the film's levels against the substrate's, from where a common vacuum level puts them.", "standard_errors": "Rough allowances for tied endings, a field in a slab, charge in r²SCAN's bands or a semimetal's gap on the k-mesh. They aren't statistical, and leave out the method's own error."}, "search": ["the learned potential PET-MAD, with D3's dispersion, relaxed 96 placings of 6 pairs of endings, and has a work of separation of 1.07 J/m² for this one", "BaSrTi₂O₆ ends, before relaxing and in one cell of its face, in Ti₂O₄, BaSrO₂ at 2.0 Å", "NiSb₂ ends, before relaxing and in one cell of its face, in Sb, Ni₂ at 0.6 Å, Sb at 1.1 Å, Sb at 2.2 Å", "BaSrTi₂O₆'s indices are on its ordered cell's axes, and its (110) is the (100) face of its parent perovskite"], "other_endings": ["in the same DFT with BaSrTi₂O₆ ending in BaSrO₂, Ti₂O₄ at 2.0 Å, which ranks 0.15 J/m² behind: electron barrier 0.68 eV, hole barrier 2.63 eV, dipole +3.21 eV and work of separation 0.87 J/m², with a bare ionisation energy of 4.18 eV for BaSrTi₂O₆ and Sb–O nearest across (its joined cell's furthest atom, of Ni, moved 0.31 Å)", "in the same DFT with BaSrTi₂O₆ ending in BaSrO₂, Ti₂O₄ at 2.0 Å and NiSb₂ ending in Sb, Sb at 1.1 Å, Ni₂ at 1.7 Å, Sb at 2.2 Å, which ranks 0.32 J/m² behind: electron barrier 0.68 eV, hole barrier 2.63 eV, dipole +2.85 eV and work of separation 0.69 J/m², with a bare ionisation energy of 4.18 eV for BaSrTi₂O₆, a bare work function of 4.41 eV for NiSb₂ and Sb–O nearest across (its joined cell's furthest atom, of Sb, moved 0.97 Å)"], "bonding": "shortest distance across 1.97 Å (Ni–O, the film's atom first); contacts within 1.17 times their covalent radii and 0.7 Å of both atoms' shortest: Ni–O 3.2 per nm² at 1.97 Å, Sb–O 3.2 per nm² at 2.24–2.25 Å, Ni–Ti 3.2 per nm² at 2.61–2.62 Å", "structure": {"cell_A": [[5.563, 5.591, 0.0], [-5.62, 5.591, 0.0], [0.0, 0.0, 44.8]], "symbols": "Ba Sr O O O Ti Ti O O O Ba Sr O O O Ti Ti O O O Ba Sr O O O Ti Ti O O O Ba Sr O O O Ti Ti O O O Ba Sr O O O Ti Ti O O O Ba Sr O O O Ti Ti O O O Ba Sr O O O Ti Ti O O O Ba Sr O O O Ti Ti O O O Ba Sr O O O Ti Ti O O O Ba Sr O O O Ti Ti O O O Sb Sb Sb Ni Ni Sb Sb Sb Sb Ni Ni Sb Sb Sb Sb Ni Ni Sb Sb Sb Sb Ni Ni Sb Sb Sb Sb Ni Ni Sb Sb Sb Sb Ni Ni Sb", "substrate_atoms": 100, "positions_from_the_learned_potential_A": [[2.77, 2.82, 7.23], [-0.03, 5.6, 7.52], [-2.9, 5.63, 7.24], [-0.08, 8.46, 7.24], [1.34, 4.23, 9.18], [2.76, 5.6, 9.14], [-0.01, 2.8, 9.14], [4.12, 4.24, 9.16], [1.35, 1.45, 9.17], [-1.47, 7.03, 9.15], [-0.05, 5.61, 11.2], [2.78, 2.81, 11.19], [-0.11, 8.43, 11.17], [-2.87, 5.65, 11.17], [-1.49, 7.04, 13.12], [-0.01, 2.79, 13.12], [2.77, 5.59, 13.12], [1.33, 1.46, 13.12], [4.11, 4.25, 13.12], [1.32, 4.25, 13.13], [2.76, 2.82, 15.1], [-0.04, 5.6, 15.1], [-2.88, 5.64, 15.1], [-0.09, 8.44, 15.1], [1.32, 4.25, 17.06], [2.77, 5.59, 17.07], [-0.01, 2.79, 17.07], [4.11, 4.25, 17.07], [1.33, 1.46, 17.07], [-1.49, 7.04, 17.07], [-0.05, 5.62, 19.04], [2.77, 2.8, 19.04], [-0.1, 8.44, 19.04], [-2.87, 5.65, 19.04], [-1.48, 7.05, 21.0], [-0.03, 2.78, 20.96], [2.75, 5.58, 20.96], [1.32, 1.48, 21.01], [4.1, 4.27, 21.01], [1.32, 4.27, 21.04], [2.75, 2.82, 22.95], [-0.03, 5.59, 22.97], [-2.87, 5.65, 22.95], [-0.1, 8.44, 22.95], [1.33, 4.23, 25.16], [2.82, 5.55, 24.91], [0.03, 2.75, 24.91], [4.12, 4.34, 24.83], [1.24, 1.45, 24.83], [-1.61, 7.16, 24.92], [-2.82, 2.82, 7.23], [0.0, 0.01, 7.52], [2.69, 5.63, 7.24], [-0.05, 2.87, 7.24], [1.31, 9.82, 9.18], [-2.83, 5.6, 9.14], [-0.04, 8.4, 9.14], [-1.47, 4.24, 9.16], [1.32, 7.04, 9.17], [4.12, 7.03, 9.15], [-0.02, 0.02, 11.2], [-2.81, 2.81, 11.19], [-0.08, 2.84, 11.17], [2.72, 5.65, 11.17], [-1.46, 1.45, 13.12], [-0.04, 8.39, 13.12], [-2.82, 5.59, 13.12], [1.3, 7.05, 13.12], [-1.48, 4.25, 13.12], [1.29, 9.84, 13.13], [-2.83, 2.82, 15.1], [5.56, 5.6, 15.1], [2.71, 5.64, 15.1], [-0.06, 2.85, 15.1], [1.29, 9.84, 17.06], [-2.82, 5.59, 17.07], [-0.04, 8.39, 17.07], [-1.48, 4.25, 17.07], [1.3, 7.05, 17.07], [-1.46, 1.45, 17.07], [5.54, 5.62, 19.04], [2.75, 8.39, 19.04], [-0.07, 2.84, 19.04], [2.72, 5.65, 19.04], [-1.45, 1.46, 21.03], [-0.05, 8.37, 20.98], [-2.83, 5.57, 20.98], [1.32, 7.06, 21.01], [-1.48, 4.25, 21.01], [-4.26, 4.25, 21.02], [2.74, 8.4, 22.99], [-5.6, 5.57, 22.97], [2.68, 5.66, 23.03], [-0.08, 2.88, 23.03], [-4.36, 4.34, 24.88], [-2.75, 5.53, 24.89], [0.01, 8.31, 24.88], [-1.45, 4.34, 24.86], [1.22, 7.02, 24.86], [4.06, 7.08, 25.17], [1.34, 1.44, 37.57], [-0.76, 3.53, 36.86], [-1.44, 7.0, 36.06], [-3.85, 6.61, 35.15], [0.36, 5.2, 35.24], [2.09, 3.48, 34.68], [-1.21, 3.98, 33.63], [-3.15, 5.91, 32.89], [2.0, 3.58, 31.8], [-0.47, 3.25, 31.2], [-1.89, 7.44, 31.29], [-0.15, 5.72, 30.64], [-3.47, 6.23, 29.72], [0.23, 2.56, 28.77], [-0.18, 5.74, 27.79], [-2.7, 5.46, 27.52], [1.54, 4.04, 27.12], [-2.29, 7.84, 26.93], [4.12, 4.24, 37.57], [2.02, 6.33, 36.86], [1.34, 9.79, 36.06], [-1.07, 9.41, 35.15], [3.14, 7.99, 35.24], [-0.69, 0.69, 34.68], [1.57, 6.78, 33.63], [-0.36, 8.71, 32.89], [-0.78, 0.78, 31.8], [2.31, 6.04, 31.2], [-4.67, 4.65, 31.29], [-2.94, 2.92, 30.65], [-0.69, 9.03, 29.72], [3.01, 5.36, 28.76], [2.59, 8.55, 27.8], [0.09, 8.26, 27.53], [-1.25, 1.25, 27.13], [0.49, 10.63, 26.88]], "relaxed_positions_A": [[2.77, 2.82, 7.23], [-0.03, 5.6, 7.52], [-2.9, 5.63, 7.24], [-0.08, 8.46, 7.24], [1.34, 4.23, 9.18], [2.76, 5.6, 9.14], [-0.01, 2.8, 9.14], [4.12, 4.24, 9.16], [1.35, 1.45, 9.17], [-1.47, 7.03, 9.15], [-0.05, 5.61, 11.2], [2.78, 2.81, 11.19], [-0.11, 8.43, 11.17], [-2.87, 5.65, 11.17], [-1.49, 7.04, 13.12], [-0.01, 2.79, 13.12], [2.77, 5.59, 13.12], [1.33, 1.46, 13.12], [4.11, 4.25, 13.12], [1.32, 4.25, 13.13], [2.76, 2.82, 15.1], [-0.04, 5.6, 15.1], [-2.88, 5.64, 15.1], [-0.09, 8.44, 15.1], [1.32, 4.25, 17.06], [2.77, 5.59, 17.07], [-0.01, 2.79, 17.07], [4.11, 4.25, 17.07], [1.33, 1.46, 17.07], [-1.49, 7.04, 17.07], [-0.05, 5.62, 19.04], [2.77, 2.8, 19.04], [-0.1, 8.44, 19.04], [-2.87, 5.65, 19.04], [-1.48, 7.04, 21.0], [-0.02, 2.78, 20.98], [2.76, 5.57, 20.98], [1.33, 1.48, 21.0], [4.1, 4.26, 21.0], [1.32, 4.26, 21.03], [2.76, 2.82, 22.98], [-0.03, 5.58, 22.99], [-2.88, 5.65, 22.95], [-0.1, 8.45, 22.96], [1.33, 4.24, 25.14], [2.81, 5.56, 24.9], [0.02, 2.75, 24.9], [4.12, 4.33, 24.86], [1.25, 1.44, 24.86], [-1.6, 7.15, 24.94], [-2.82, 2.82, 7.23], [0.0, 0.01, 7.52], [2.69, 5.63, 7.24], [-0.05, 2.87, 7.24], [1.31, 9.82, 9.18], [-2.83, 5.6, 9.14], [-0.04, 8.4, 9.14], [-1.47, 4.24, 9.16], [1.32, 7.04, 9.17], [4.12, 7.03, 9.15], [-0.02, 0.02, 11.2], [-2.81, 2.81, 11.19], [-0.08, 2.84, 11.17], [2.72, 5.65, 11.17], [-1.46, 1.45, 13.12], [-0.04, 8.39, 13.12], [-2.82, 5.59, 13.12], [1.3, 7.05, 13.12], [-1.48, 4.25, 13.12], [1.29, 9.84, 13.13], [-2.83, 2.82, 15.1], [5.56, 5.6, 15.1], [2.71, 5.64, 15.1], [-0.06, 2.85, 15.1], [1.29, 9.84, 17.06], [-2.82, 5.59, 17.07], [-0.04, 8.39, 17.07], [-1.48, 4.25, 17.07], [1.3, 7.05, 17.07], [-1.46, 1.45, 17.07], [5.54, 5.62, 19.04], [2.75, 8.39, 19.04], [-0.07, 2.84, 19.04], [2.72, 5.65, 19.04], [-1.45, 1.46, 21.02], [-0.04, 8.37, 21.01], [-2.82, 5.58, 21.01], [1.32, 7.05, 21.0], [-1.48, 4.25, 21.01], [-4.26, 4.25, 21.02], [2.74, 8.4, 23.0], [-5.6, 5.57, 22.99], [2.7, 5.65, 23.01], [-0.07, 2.86, 23.01], [-4.35, 4.33, 24.91], [-2.74, 5.53, 24.93], [0.02, 8.3, 24.92], [-1.44, 4.32, 24.83], [1.23, 7.01, 24.83], [4.06, 7.09, 25.16], [1.32, 1.46, 37.59], [-0.78, 3.55, 36.88], [-1.47, 7.02, 36.08], [-3.87, 6.63, 35.17], [0.34, 5.22, 35.26], [2.06, 3.51, 34.7], [-1.24, 4.0, 33.65], [-3.17, 5.94, 32.91], [1.97, 3.6, 31.82], [-0.49, 3.27, 31.21], [-1.92, 7.48, 31.32], [-0.18, 5.74, 30.69], [-3.49, 6.25, 29.74], [0.19, 2.59, 28.77], [-0.19, 5.75, 27.8], [-2.69, 5.45, 27.53], [1.52, 4.05, 27.09], [-2.3, 7.85, 26.95], [4.1, 4.26, 37.59], [2.0, 6.35, 36.88], [1.31, 9.82, 36.08], [-1.09, 9.43, 35.17], [3.12, 8.02, 35.26], [-0.72, 0.71, 34.7], [1.55, 6.8, 33.65], [-0.39, 8.73, 32.91], [-0.81, 0.81, 31.82], [2.29, 6.07, 31.21], [-4.71, 4.68, 31.33], [-2.96, 2.95, 30.7], [-0.71, 9.05, 29.74], [2.97, 5.39, 28.77], [2.58, 8.55, 27.81], [0.1, 8.25, 27.54], [-1.27, 1.27, 27.1], [0.48, 10.65, 26.9]], "largest_force_eV_per_A": 0.026}, "notes_on_the_results": {"warnings": ["The Fermi level has reached r²SCAN's own conduction band, whose carriers hold it back, so the barriers are less sure. The edges are read just behind the relaxed atoms."]}, "run_times": ["structure search with the learned potential PET-MAD and D3 (136 atoms): 565 s on 16 vCPUs (AMD EPYC).", "r²SCAN+rVV10 potentials and edges of a bulk crystal in our DFT code (10 atoms): 10 s on 16 vCPUs (AMD EPYC).", "HSE06 band edges of a bulk crystal in our DFT code (10 atoms): 11 s on 16 vCPUs (AMD EPYC).", "r²SCAN+rVV10 relaxation of a slab in our DFT code, 7 runs (36 to 136 atoms): 64 to 465 s each on 16 vCPUs (Intel Xeon).", "r²SCAN+rVV10 single point of a slab in our DFT code, 7 runs (36 to 136 atoms): 42 to 398 s each on 16 vCPUs (Intel Xeon)."]}